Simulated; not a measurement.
{"material": "P-4m2 AlGaAs₂(001) [zincblende (100)] on Pnnm RuP₂(101)", "family": "junctions of semiconductors and insulators", "design": {"substrate": "RuP2", "film": "AlGaAs2", "fit": 1}, "method": "One abrupt interface between two stoichiometric slabs in vacuum, at 0 K, with the film strained to the substrate. Indices are on the axes of each space group's standard setting. Each crystal was relaxed beforehand in r²SCAN+rVV10 in VASP. The learned potential PET-MAD ranked its faces and endings, and with D3 chose the arrangement, and but for magnetic metals and some other magnets set the film's thinning and inner displacements and each slab's far face, which DFT holds as they are. r²SCAN+rVV10 in our DFT code (PAW, 480 eV, dipole correction) relaxed up to 6 Å on each side of the interface, and the same atoms of each slab alone, for up to three pairs of endings. The values are those of the pair with the highest work of separation less the cost of its two cuts, which is the potential's less what the bare slabs gain in DFT. Band edges are those of the unstrained bulk crystals in HSE06, plus any spin–orbit shift from r²SCAN in VASP, lined up by the atoms' potentials in each slab's middle, and followed to the interface along any field there.", "check_against_measurements": {"summary": "The valence offsets were compared with published measurements on 103 pairs, whatever face was measured, and the conduction offsets on 40, many of them derived from measured gaps. They were 0.91 and 0.93 eV off (root mean square). Half of the valence offsets were within 0.38 eV, but 19 missed by over 1 eV, and the worst by 3.9 eV. Sorted afterwards, those with a face that is said to be made neutral by a partly filled plane, or with a warning of a field, did no better than predicting no change, and those with a gap of over 6 eV were about 1.2 eV off. The work and the dipole are unchecked. About a fifth of the library was added after this comparison: most of its magnets, ordered alloys and semimetals, every crystal of over 24 atoms, and those with Pr, Nd or a noble gas.", "properties": {"valence offset": {"bar": "missed, with a mean error in a change of 0.92 eV, against a bar of 0.35 and 1.76 for predicting no change", "least_change_taken_as_resolved": "0.95 eV"}, "conduction offset": {"bar": "missed, with a mean error in a change of 0.70 eV, against a bar of 0.35 and 1.42 for predicting no change", "least_change_taken_as_resolved": "0.95 eV"}}}, "warnings": ["Under this face, AlGaAs₂'s ordered cell has planes with unlike shares of Ga and Al, where a random alloy's are alike. So its bare levels and the values belong to this ordering and ending, and needn't be the alloy's.", "AlGaAs₂ is a small ordered cell, which stands for a crystal whose mixed atoms are usually disordered. Its gap and band edges may differ from a random one's by a few tenths of an eV.", "Nothing tests how far the two crystals would react in time, or whether this interface could be grown. Other faces, endings or oxygen contents can give very different values."], "caution": "Some of these results are doubtful; see the notes after them.", "substrate": {"formula": "RuP2", "space_group": "Pnnm", "lattice_lengths_A": [5.105, 5.891, 2.889], "face": "(101)", "cells_in_the_ending": 1, "outer_planes_before_relaxing": "P₂, Ru₂ at 0.4 Å, P₂ at 0.8 Å, P₂ at 2.5 Å", "on_the_relaxed_bare_face": "each element's outermost atom lies at a depth of 0.0 Å for P and 0.4 Å for Ru", "hse06_gap_eV": 1.05, "r2scan_rvv10_gap_without_spin_orbit_coupling_eV": 0.61, "spin_orbit_coupling_included": true, "bare_ionisation_energy_eV": 5.53, "bare_electron_affinity_eV": 4.48}, "film": {"formula": "AlGaAs2", "space_group": "P-4m2", "lattice_lengths_A": [3.996, 3.996, 5.672], "face": "(001)", "cells_in_the_ending": 2, "outer_planes_before_relaxing": "Ga, As₂ at 1.4 Å, Al₂ at 2.8 Å", "on_the_relaxed_bare_face": "each element's outermost atom lies at a depth of 0.0 Å for Ga, 0.1 Å for As and 1.5 Å for Al", "note": "The lattice lengths are the unstrained crystal's, and the bare levels the strained film's.", "hse06_gap_eV": 1.75, "r2scan_rvv10_gap_without_spin_orbit_coupling_eV": 1.46, "spin_orbit_coupling_included": true, "bare_ionisation_energy_eV": 5.39, "bare_electron_affinity_eV": 3.64}, "fit": "2 cells of AlGaAs₂(001) on 1 of RuP₂(101), with [110] along [10-1], in 34.6 Å² and 86 atoms; the film is strained by +4.2% and +3.8% in the plane and −3.9% along its normal", "values": {"valence_offset_eV": -0.38, "conduction_offset_eV": 0.32, "work_of_separation_J_per_m2": 1.76, "shortest_distance_across_A": 2.28, "interface_dipole_eV": -0.52, "alignment": "straddling (type I), with the lower conduction edge in RuP₂ and the higher valence edge in RuP₂"}, "standard_errors": {}, "definitions": {"valence_offset_eV": "The film's valence edge less the substrate's.", "conduction_offset_eV": "The film's conduction edge less the substrate's.", "work_of_separation_J_per_m2": "The energy to part the interface into two relaxed slabs, with the film still strained.", "shortest_distance_across_A": "The shortest distance between an atom of the substrate and one of the film.", "interface_dipole_eV": "How far joining raises the film's levels against the substrate's, from where a common vacuum level puts them."}, "search": ["the learned potential PET-MAD, with D3's dispersion, relaxed 32 placings, and has a work of separation of 1.60 J/m² for this one", "RuP₂ ends, before relaxing and in one cell of its face, in P₂, Ru₂ at 0.4 Å, P₂ at 0.8 Å, P₂ at 2.5 Å", "AlGaAs₂(001) is made neutral by a partly filled outer plane, and ends, before relaxing and in 2 cells of its face, in Ga, As₂ at 1.4 Å, Al₂ at 2.8 Å", "AlGaAs₂'s indices are on its ordered cell's axes, and its (001) is the (100) face of its parent zincblende"], "other_endings": [], "bonding": "shortest distance across 2.28 Å (Ga–P, the film's atom first); contacts within 1.17 times their covalent radii and 0.7 Å of both atoms' shortest: Ga–P 2.9 per nm² at 2.28 Å, As–Ru 5.8 per nm² at 2.56–2.72 Å, As–P 2.9 per nm² at 2.57 Å, Ga–Ru 2.9 per nm² at 2.58 Å", "structure": {"cell_A": [[5.865, 0.0, 0.0], [0.0, 5.891, 0.0], [0.0, 0.0, 56.0]], "symbols": "P P Ru Ru P P P P Ru Ru P P P P Ru Ru P P P P Ru Ru P P P P Ru Ru P P P P Ru Ru P P P P Ru Ru P P P P Ru Ru P P P P Ru Ru P P Ga As As Al Al As As Ga Ga As As Al Al As As Ga Ga As As Al Al As As Ga Ga As As Al Al As As Ga", "substrate_atoms": 54, "positions_from_the_learned_potential_A": [[4.82, 3.72, 6.99], [1.89, 5.12, 6.98], [5.6, 5.83, 7.39], [2.66, 3.01, 7.39], [0.47, 2.19, 7.5], [3.4, 0.76, 7.5], [3.39, 3.68, 9.39], [0.46, 5.16, 9.39], [4.11, 0.01, 9.81], [1.17, 2.94, 9.81], [4.84, 2.2, 10.19], [1.91, 0.75, 10.19], [1.95, 3.69, 11.89], [4.88, 5.15, 11.89], [2.67, 0.0, 12.29], [5.6, 2.95, 12.29], [3.39, 2.2, 12.7], [0.46, 0.74, 12.7], [0.53, 3.69, 14.4], [3.46, 5.15, 14.4], [1.25, 0.0, 14.81], [4.18, 2.95, 14.81], [1.97, 2.2, 15.22], [4.9, 0.74, 15.22], [4.97, 3.69, 16.91], [2.04, 5.15, 16.91], [5.69, 0.0, 17.32], [2.76, 2.95, 17.32], [0.55, 2.2, 17.73], [3.48, 0.74, 17.73], [3.55, 3.69, 19.43], [0.62, 5.15, 19.43], [4.27, 0.0, 19.84], [1.34, 2.95, 19.84], [4.99, 2.2, 20.24], [2.06, 0.74, 20.24], [2.13, 3.69, 21.94], [5.06, 5.15, 21.94], [2.85, 0.0, 22.35], [5.78, 2.95, 22.35], [3.57, 2.2, 22.76], [0.63, 0.74, 22.76], [0.69, 3.7, 24.43], [3.62, 5.14, 24.46], [1.42, 5.88, 24.83], [4.35, 2.95, 24.86], [2.14, 2.22, 25.25], [5.08, 0.72, 25.27], [5.14, 3.71, 27.04], [2.19, 5.15, 26.98], [0.03, 0.05, 27.29], [2.94, 2.96, 27.33], [0.81, 2.19, 27.56], [3.61, 0.75, 27.73], [1.79, 1.99, 49.02], [0.17, 3.62, 48.99], [3.41, 0.37, 48.99], [1.8, 4.94, 47.56], [4.73, 1.99, 47.56], [3.26, 3.47, 46.18], [0.33, 0.52, 46.18], [1.8, 1.99, 44.82], [4.73, 4.94, 44.82], [0.33, 3.47, 43.45], [3.26, 0.52, 43.45], [1.79, 4.94, 42.09], [4.73, 1.99, 42.09], [3.26, 3.47, 40.74], [0.33, 0.52, 40.74], [1.8, 1.99, 39.37], [4.73, 4.94, 39.37], [0.33, 3.47, 38.0], [3.26, 0.52, 38.0], [1.79, 4.94, 36.64], [4.73, 1.99, 36.64], [3.26, 3.47, 35.29], [0.33, 0.52, 35.29], [1.79, 2.0, 33.92], [4.72, 4.95, 33.94], [0.3, 3.47, 32.56], [3.27, 0.5, 32.55], [1.79, 4.9, 31.2], [4.71, 2.01, 31.19], [3.22, 3.42, 29.82], [0.61, 0.77, 29.86], [4.49, 5.39, 29.45]], "relaxed_positions_A": [[4.82, 3.72, 6.99], [1.89, 5.12, 6.98], [5.6, 5.83, 7.39], [2.66, 3.01, 7.39], [0.47, 2.19, 7.5], [3.4, 0.76, 7.5], [3.39, 3.68, 9.39], [0.46, 5.16, 9.39], [4.11, 0.01, 9.81], [1.17, 2.94, 9.81], [4.84, 2.2, 10.19], [1.91, 0.75, 10.19], [1.95, 3.69, 11.89], [4.88, 5.15, 11.89], [2.67, 0.0, 12.29], [5.6, 2.95, 12.29], [3.39, 2.2, 12.7], [0.46, 0.74, 12.7], [0.53, 3.69, 14.4], [3.46, 5.15, 14.4], [1.25, 0.0, 14.81], [4.18, 2.95, 14.81], [1.97, 2.2, 15.22], [4.9, 0.74, 15.22], [4.97, 3.69, 16.91], [2.04, 5.15, 16.91], [5.69, 0.0, 17.32], [2.76, 2.95, 17.32], [0.55, 2.2, 17.73], [3.48, 0.74, 17.73], [3.55, 3.69, 19.43], [0.62, 5.15, 19.43], [4.27, 0.0, 19.84], [1.34, 2.95, 19.84], [4.99, 2.2, 20.24], [2.06, 0.74, 20.24], [2.13, 3.69, 21.94], [5.06, 5.15, 21.94], [2.85, 0.0, 22.35], [5.78, 2.95, 22.35], [3.57, 2.2, 22.76], [0.63, 0.74, 22.76], [0.7, 3.69, 24.44], [3.62, 5.13, 24.46], [1.42, 5.88, 24.84], [4.36, 2.95, 24.89], [2.15, 2.2, 25.25], [5.06, 0.73, 25.28], [5.08, 3.71, 27.06], [2.16, 5.14, 26.99], [0.0, 0.03, 27.31], [2.89, 2.95, 27.35], [0.75, 2.17, 27.64], [3.56, 0.75, 27.74], [1.78, 2.02, 49.04], [0.17, 3.65, 49.01], [3.4, 0.4, 49.01], [1.79, 4.97, 47.57], [4.72, 2.03, 47.58], [3.26, 3.5, 46.2], [0.32, 0.55, 46.2], [1.79, 2.02, 44.84], [4.72, 4.97, 44.84], [0.32, 3.5, 43.46], [3.25, 0.55, 43.46], [1.79, 4.97, 42.11], [4.72, 2.03, 42.11], [3.25, 3.5, 40.75], [0.32, 0.56, 40.75], [1.79, 2.02, 39.39], [4.72, 4.97, 39.39], [0.32, 3.5, 38.01], [3.25, 0.55, 38.01], [1.79, 4.97, 36.66], [4.72, 2.03, 36.66], [3.25, 3.5, 35.3], [0.32, 0.56, 35.3], [1.78, 2.04, 33.93], [4.72, 4.97, 33.95], [0.29, 3.51, 32.55], [3.26, 0.54, 32.58], [1.8, 4.96, 31.19], [4.7, 2.03, 31.18], [3.2, 3.44, 29.84], [0.61, 0.82, 29.83], [4.48, 5.38, 29.41]], "largest_force_eV_per_A": 0.022}, "notes_on_the_results": {"warnings": ["Alone, the slab of RuP₂ carries a field, by which its bare levels were moved 0.13 eV.", "Alone, the slab of RuP₂ has states deep in its gap, as a face that isn't fully reconstructed does. Its bare levels, the dipole and the work may therefore be far from a real surface's, and so may the line-up where the crystals hardly bond.", "AlGaAs₂'s bare levels, and so the dipole, are those of its partly filled plane, and may be far from a real surface's. So may the line-up, where the crystals hardly bond.", "The joined cell has next to no gap in r²SCAN, so the offsets depend on how the states there are filled."]}, "run_times": ["structure search with the learned potential PET-MAD and D3 (86 atoms): 150 s on 16 vCPUs (AMD EPYC).", "r²SCAN+rVV10 potentials and edges of a bulk crystal in our DFT code, 2 runs (4 to 6 atoms): 6 to 7 s each on 16 vCPUs (AMD EPYC, Intel Xeon).", "HSE06 band edges of a bulk crystal in our DFT code, 2 runs (4 to 6 atoms): 5 to 9 s each on 16 vCPUs (AMD EPYC).", "r²SCAN+rVV10 relaxation of a slab in our DFT code, 3 runs (32 to 86 atoms): 32 to 433 s each on 16 vCPUs (AMD EPYC).", "r²SCAN+rVV10 single point of a slab in our DFT code, 3 runs (32 to 86 atoms): 19 to 102 s each on 16 vCPUs (AMD EPYC)."]}